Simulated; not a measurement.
{"series": "Paramagnetic pairs with Al on a site of Zr in Hf₀.₅Zr₀.₅O₂ in hafnia's polar orthorhombic form, with Hf and Zr in alternate (001) planes, at the charge +1", "what_changes": "its partner (a small v is a vacancy)", "about": "These values are gathered from the members' own records, and the series may have further members that aren't given here. A pair of members is compared in the methods that have both. The methods disagree on it if two put it in opposite orders, each by more than any stated margin, and it's otherwise too close to tell if one is within that margin. Signs are counted likewise. A percentage is null where the mean size is within the margin. Agreement between methods doesn't show that they're right.", "quantities": [{"quantity": "the principal hyperfine coupling of ¹⁷⁷Hf, for the shell and along the axis where it's largest in HSE06, in MHz", "methods_and_checks": ["These are calculated by DFT in VASP, in HSE06, a dielectric-dependent PBE0, r²SCAN and PBEsol, all at HSE06's static structure, with no spin–orbit coupling. Even in the hybrids, a small isotropic part can be off by tens of per cent or more for that reason, as each record's tests on radicals show. Each cell has one k-point. For the same spin density a coupling goes as 1/S. Against measured couplings, HSE06's median error in size was 7% for nuclei other than transition-metal guests' own, which passed our check, and 39% for those, which missed it: d³ and d⁵ ions were too small, and the d⁷ and d⁸ ions of Co, Ni and Cu too large."], "members": [{"member": "F_O, S = 1/2", "note": "on site 2 of O's 4 kinds (2 Hf and 1 Zr at a mean 2.11 Å in the crystal); a small coupling of Zr is rough; perhaps not the lowest state", "HSE06": -9.81, "DD-PBE0": -9.17, "r²SCAN": -9.49, "PBEsol": -7.68}, {"member": "H_i, S = 1/2", "note": "a small coupling of Zr is rough; perhaps not the lowest state", "HSE06": -14.6, "DD-PBE0": -13.8, "r²SCAN": -14.0, "PBEsol": -11.1}, {"member": "N_O, S = 1/2", "note": "on site 1 of O's 4 kinds (1 Hf and 2 Zr at a mean 2.11 Å in the crystal); a small coupling of Zr is rough", "HSE06": 32.3, "DD-PBE0": 33.3, "r²SCAN": 33.7, "PBEsol": 39.2}, {"member": "Ta_Hf, S = 1/2", "note": "a small coupling of Zr is rough; perhaps not the lowest state", "HSE06": -11.3, "DD-PBE0": -10.7, "r²SCAN": -11.1, "PBEsol": -9.27}], "agreement": {"margin": 1.0, "all methods": {"on_each_member's_sign": {"agree": 4, "disagree": 0}, "on_each_pair's_order": {"agree": 6, "disagree": 0}}, "DD-PBE0 against HSE06": {"on_each_member's_sign": {"agree": 4, "disagree": 0}, "on_each_pair's_order": {"agree": 6, "disagree": 0}, "mean_difference": 0.76, "mean_absolute_difference_as_percent_of_the_mean_size": 4.5, "mean_absolute_difference_in_changes_between_members_as_percent_of_their_mean_size": 1.0}, "r²SCAN against HSE06": {"on_each_member's_sign": {"agree": 4, "disagree": 0}, "on_each_pair's_order": {"agree": 6, "disagree": 0}, "mean_difference": 0.63, "mean_absolute_difference_as_percent_of_the_mean_size": 3.7, "mean_absolute_difference_in_changes_between_members_as_percent_of_their_mean_size": 2.7}, "PBEsol against HSE06": {"on_each_member's_sign": {"agree": 4, "disagree": 0}, "on_each_pair's_order": {"agree": 6, "disagree": 0}, "mean_difference": 3.64, "mean_absolute_difference_as_percent_of_the_mean_size": 21.4, "mean_absolute_difference_in_changes_between_members_as_percent_of_their_mean_size": 11.2}}}, {"quantity": "the principal hyperfine coupling of ¹⁷O, for the shell and along the axis where it's largest in HSE06, in MHz", "methods_and_checks": ["These are calculated by DFT in VASP, in HSE06, a dielectric-dependent PBE0, r²SCAN and PBEsol, all at HSE06's static structure, with no spin–orbit coupling. Even in the hybrids, a small isotropic part can be off by tens of per cent or more for that reason, as each record's tests on radicals show. Each cell has one k-point. For the same spin density a coupling goes as 1/S. Against measured couplings, HSE06's median error in size was 7% for nuclei other than transition-metal guests' own, which passed our check, and 39% for those, which missed it: d³ and d⁵ ions were too small, and the d⁷ and d⁸ ions of Co, Ni and Cu too large."], "members": [{"member": "F_O, S = 1/2", "note": "on site 2 of O's 4 kinds (2 Hf and 1 Zr at a mean 2.11 Å in the crystal); a small coupling of Zr is rough; perhaps not the lowest state", "HSE06": -272.0, "DD-PBE0": -261.0, "r²SCAN": -294.0, "PBEsol": -205.0}, {"member": "H_i, S = 1/2", "note": "a small coupling of Zr is rough; perhaps not the lowest state", "HSE06": -240.0, "DD-PBE0": -229.0, "r²SCAN": -254.0, "PBEsol": -175.0}, {"member": "N_O, S = 1/2", "note": "on site 1 of O's 4 kinds (1 Hf and 2 Zr at a mean 2.11 Å in the crystal); a small coupling of Zr is rough", "HSE06": -45.5, "DD-PBE0": -45.1, "r²SCAN": -54.5, "PBEsol": -42.3}, {"member": "Ta_Hf, S = 1/2", "note": "a small coupling of Zr is rough; perhaps not the lowest state", "HSE06": -297.0, "DD-PBE0": -286.0, "r²SCAN": -321.0, "PBEsol": -213.0}], "agreement": {"margin": 1.0, "all methods": {"on_each_member's_sign": {"agree": 4, "disagree": 0}, "on_each_pair's_order": {"agree": 6, "disagree": 0}}, "DD-PBE0 against HSE06": {"on_each_member's_sign": {"agree": 4, "disagree": 0}, "on_each_pair's_order": {"agree": 6, "disagree": 0}, "mean_difference": 8.35, "mean_absolute_difference_as_percent_of_the_mean_size": 3.9, "mean_absolute_difference_in_changes_between_members_as_percent_of_their_mean_size": 4.0}, "r²SCAN against HSE06": {"on_each_member's_sign": {"agree": 4, "disagree": 0}, "on_each_pair's_order": {"agree": 6, "disagree": 0}, "mean_difference": -17.2, "mean_absolute_difference_as_percent_of_the_mean_size": 8.1, "mean_absolute_difference_in_changes_between_members_as_percent_of_their_mean_size": 6.7}, "PBEsol against HSE06": {"on_each_member's_sign": {"agree": 4, "disagree": 0}, "on_each_pair's_order": {"agree": 6, "disagree": 0}, "mean_difference": 54.8, "mean_absolute_difference_as_percent_of_the_mean_size": 25.7, "mean_absolute_difference_in_changes_between_members_as_percent_of_their_mean_size": 31.1}}}, {"quantity": "the principal hyperfine coupling of ⁹¹Zr, for the shell and along the axis where it's largest in HSE06, in MHz", "methods_and_checks": ["These are calculated by DFT in VASP, in HSE06, a dielectric-dependent PBE0, r²SCAN and PBEsol, all at HSE06's static structure, with no spin–orbit coupling. Even in the hybrids, a small isotropic part can be off by tens of per cent or more for that reason, as each record's tests on radicals show. Each cell has one k-point. For the same spin density a coupling goes as 1/S. Against measured couplings, HSE06's median error in size was 7% for nuclei other than transition-metal guests' own, which passed our check, and 39% for those, which missed it: d³ and d⁵ ions were too small, and the d⁷ and d⁸ ions of Co, Ni and Cu too large."], "members": [{"member": "F_O, S = 1/2", "note": "on site 2 of O's 4 kinds (2 Hf and 1 Zr at a mean 2.11 Å in the crystal); a small coupling of Zr is rough; perhaps not the lowest state", "HSE06": 5.44, "DD-PBE0": 5.62, "r²SCAN": 6.17, "PBEsol": 6.3}, {"member": "H_i, S = 1/2", "note": "a small coupling of Zr is rough; perhaps not the lowest state", "HSE06": 15.5, "DD-PBE0": 14.4, "r²SCAN": 14.3, "PBEsol": 11.4}, {"member": "N_O, S = 1/2", "note": "on site 1 of O's 4 kinds (1 Hf and 2 Zr at a mean 2.11 Å in the crystal); a small coupling of Zr is rough", "HSE06": -21.3, "DD-PBE0": -21.2, "r²SCAN": -20.2, "PBEsol": -24.4}, {"member": "Ta_Hf, S = 1/2", "note": "a small coupling of Zr is rough; perhaps not the lowest state", "HSE06": 5.99, "DD-PBE0": 5.54, "r²SCAN": 6.11, "PBEsol": 5.51}], "agreement": {"margin": 1.0, "all methods": {"on_each_member's_sign": {"agree": 4, "disagree": 0}, "on_each_pair's_order": {"agree": 5, "disagree": 0, "too_close_to_tell": 1}}, "DD-PBE0 against HSE06": {"on_each_member's_sign": {"agree": 4, "disagree": 0}, "on_each_pair's_order": {"agree": 5, "disagree": 0, "too_close_to_tell": 1}, "mean_difference": -0.317, "mean_absolute_difference_as_percent_of_the_mean_size": 3.8, "mean_absolute_difference_in_changes_between_members_as_percent_of_their_mean_size": 4.0}, "r²SCAN against HSE06": {"on_each_member's_sign": {"agree": 4, "disagree": 0}, "on_each_pair's_order": {"agree": 5, "disagree": 0, "too_close_to_tell": 1}, "mean_difference": 0.188, "mean_absolute_difference_as_percent_of_the_mean_size": 6.5, "mean_absolute_difference_in_changes_between_members_as_percent_of_their_mean_size": 6.8}, "PBEsol against HSE06": {"on_each_member's_sign": {"agree": 4, "disagree": 0}, "on_each_pair's_order": {"agree": 5, "disagree": 0, "too_close_to_tell": 1}, "mean_difference": -1.7, "mean_absolute_difference_as_percent_of_the_mean_size": 17.7, "mean_absolute_difference_in_changes_between_members_as_percent_of_their_mean_size": 15.8}}}]}